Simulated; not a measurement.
{"formula": "K3AuO3", "space_group": "P2_1/c", "property": "orbital make-up of the electronic states", "method": {"name": "r²SCAN, with Löwdin's projections of the states", "program": "our DFT code", "known_error": "In our tests on 61 crystals, our DFT code and VASP agreed within 0.05 eV on a centre and 1 point on a share nine times in ten, but another choice of orbitals often changes a share by 10 to 60% of itself, and typically moves a centre by 0.1 eV, or by 0.3 for an early metal's d and 0.7 for a metal's p."}, "notes": ["Our DFT code projects the states on free atoms' orbitals, made orthogonal by Löwdin's method, and our own script averages over energy, so counts and shares are approximate.", "A shell's centre is the mean energy of the middle 80% of its filled states, over all its element's atoms, and its marks are the means around their 10% and 90% points. Its count includes its share of the bonds, so a formally empty shell has one too.", "What a shell has below the lowest energy that is counted, as in the 2s bands of N, O and F, is left out, so its count can be short.", "Energies are from the valence-band top, and states are counted down to −12 eV, or −17 for K 3p. A shell may have gaps between its marks, so its centre is a mean and needn't be a level. Weight in a distant band can pull a mark far out, and the centre too.", "The shares of the highest filled and the lowest empty state are means over any states that are degenerate with them. Those within 0.3 eV can differ, since a flatter band nearby can outweigh that state.", "The rest of the states lies in shells that aren't named, such as most elements' outer s, or in no orbital, as between the atoms. Most metals' empty p shells aren't projected on, so their neighbours' counts and shares take in part of that weight.", "These states are calculated without spin–orbit coupling, which would split Au 5d.", "The remaining notes are on the crystal's structure and ground state.", "In our tests on compounds of Rh, Ir, Pd, Pt or Au with oxygen or a halogen, the gap in r²SCAN was typically 30 to 50% narrower than HSE06's, which may itself be too wide."], "structure": {"cell": {"a": 6.276, "b": 12.209, "c": 6.722, "beta": 92.48}, "sites": [["K", "4e", 0.0376, 0.2201, 0.4925], ["K", "4e", 0.1728, 0.0176, 0.1619], ["K", "4e", 0.4421, 0.7081, 0.6542], ["Au", "4e", 0.3306, 0.5088, 0.1638], ["O", "4e", 0.1692, 0.1057, 0.8045], ["O", "4e", 0.2037, 0.6297, 0.3219], ["O", "4e", 0.4672, 0.1084, 0.4914]], "relaxed_in": "r²SCAN", "starting_structure": "a guess, made by putting other elements into another crystal's structure, and relaxing or resizing it with learned potentials"}, "values": {"filled_shells": {"K 3p": {"electrons_per_atom": 5.9, "centre_eV": -13.06, "lower_mark_eV": -13.4, "upper_mark_eV": -12.8}, "Au 5d": {"electrons_per_atom": 8.8, "centre_eV": -4.21, "lower_mark_eV": -5.9, "upper_mark_eV": -1.1}, "O 2p": {"electrons_per_atom": 5.1, "centre_eV": -1.88, "lower_mark_eV": -5.2, "upper_mark_eV": -0.3}}, "shares_within_0.3_eV_of_the_valence_band_top_percent": {"O 2p": 76, "Au 5d": 20, "the rest": 4}, "shares_within_0.3_eV_of_the_conduction_band_bottom_percent": {"O 2p": 51, "Au 5d": 38, "the rest": 11}, "shares_of_the_highest_filled_state_percent": {"O 2p": 76, "Au 5d": 20, "the rest": 3}, "shares_of_the_lowest_empty_state_percent": {"O 2p": 49, "Au 5d": 37, "the rest": 14}}, "ground_state": {"method": "r²SCAN", "program": "our DFT code", "energy_above_hull_meV_per_atom": 0, "magnetic_order": "none"}, "notes_on_the_results": {"notes": ["The highest energy at which K 3p holds most of the states is −12.68 eV, and the next band begins 6.40 eV above that."]}, "run_times": {"this_property": ["Our DFT code, r²SCAN single point with density of states (28 atoms, 48 k-points, 405-point k-mesh for the density of states): 2.6 min on 16 vCPUs (Intel Xeon)."]}}